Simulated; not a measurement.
{"material": "P-6m2 GaSe(0001) on Fm-3m ScN(100)", "family": "junctions of semiconductors and insulators", "design": {"substrate": "ScN", "film": "GaSe", "fit": 1}, "method": "One abrupt interface between two stoichiometric slabs in vacuum, at 0 K, with the film strained to the substrate. Indices are on the axes of each space group's standard setting. Each crystal was relaxed beforehand in r²SCAN+rVV10 in VASP. The learned potential PET-MAD ranked its faces and endings, and with D3 chose the arrangement, and but for magnetic metals and some other magnets set the film's thinning and inner displacements and each slab's far face, which DFT holds as they are. r²SCAN+rVV10 in our DFT code (PAW, 480 eV, dipole correction) relaxed up to 6 Å on each side of the interface, and the same atoms of each slab alone, for up to three pairs of endings. The values are those of the pair with the highest work of separation less the cost of its two cuts, which is the potential's less what the bare slabs gain in DFT. Band edges are those of the unstrained bulk crystals in HSE06, plus any spin–orbit shift from r²SCAN in VASP, lined up by the atoms' potentials in each slab's middle, and followed to the interface along any field there.", "check_against_measurements": {"summary": "The valence offsets were compared with published measurements on 103 pairs, whatever face was measured, and the conduction offsets on 40, many of them derived from measured gaps. They were 0.91 and 0.93 eV off (root mean square). Half of the valence offsets were within 0.38 eV, but 19 missed by over 1 eV, and the worst by 3.9 eV. Sorted afterwards, those with a face that is said to be made neutral by a partly filled plane, or with a warning of a field, did no better than predicting no change, and those with a gap of over 6 eV were about 1.2 eV off. The work and the dipole are unchecked. About a fifth of the library was added after this comparison: most of its magnets, ordered alloys and semimetals, every crystal of over 24 atoms, and those with Pr, Nd or a noble gas.", "properties": {"valence offset": {"bar": "missed, with a mean error in a change of 0.92 eV, against a bar of 0.35 and 1.76 for predicting no change", "least_change_taken_as_resolved": "0.95 eV"}, "conduction offset": {"bar": "missed, with a mean error in a change of 0.70 eV, against a bar of 0.35 and 1.42 for predicting no change", "least_change_taken_as_resolved": "0.95 eV"}}}, "known_limit": "Our DFT code often warns that a k-mesh, which is shifted off Γ, lacks the crystal's symmetry. For 107 bulk crystals with that warning, the HSE06 gaps were within 0.1 eV of VASP's. Its effect on the slabs is untested.", "warnings": ["Nothing tests how far the two crystals would react in time, or whether this interface could be grown. Other faces, endings or oxygen contents can give very different values."], "caution": "Some of these results are doubtful; see the notes after them.", "substrate": {"formula": "ScN", "space_group": "Fm-3m", "lattice_lengths_A": [4.503, 4.503, 4.503], "face": "(100)", "cells_in_the_ending": 1, "outer_planes_before_relaxing": "ScN, ScN at 2.3 Å", "on_the_relaxed_bare_face": "each element's outermost atom lies at a depth of 0.0 Å for N and 0.0 Å for Sc", "hse06_gap_eV": 0.92, "r2scan_rvv10_gap_without_spin_orbit_coupling_eV": 0.32, "spin_orbit_coupling_included": false, "bare_ionisation_energy_eV": 4.22, "bare_electron_affinity_eV": 3.29}, "film": {"formula": "GaSe", "space_group": "P-6m2", "lattice_lengths_A": [3.76, 3.76, 16.028], "face": "(0001)", "cells_in_the_ending": 1, "outer_planes_before_relaxing": "Se, Ga at 1.2 Å", "on_the_relaxed_bare_face": "each element's outermost atom lies at a depth of 0.0 Å for Se and 1.2 Å for Ga", "note": "The lattice lengths are the unstrained crystal's, and the bare levels the strained film's.", "hse06_gap_eV": 1.78, "r2scan_rvv10_gap_without_spin_orbit_coupling_eV": 1.39, "spin_orbit_coupling_included": true, "bare_ionisation_energy_eV": 5.42, "bare_electron_affinity_eV": 3.64}, "fit": "5 cells of GaSe(0001) on 6 of ScN(100), with [10-10] along [011], in 60.8 Å² and 200 atoms; the film is strained by +1.6% and −2.2% in the plane and +0.3% along its normal", "values": {"valence_offset_eV": -1.25, "conduction_offset_eV": -0.39, "work_of_separation_J_per_m2": 0.44, "shortest_distance_across_A": 3.08, "interface_dipole_eV": -0.04, "alignment": "staggered (type II), with the lower conduction edge in GaSe and the higher valence edge in ScN"}, "standard_errors": {"valence_offset_eV": 0.2, "conduction_offset_eV": 0.2, "interface_dipole_eV": 0.2}, "definitions": {"valence_offset_eV": "The film's valence edge less the substrate's.", "conduction_offset_eV": "The film's conduction edge less the substrate's.", "work_of_separation_J_per_m2": "The energy to part the interface into two relaxed slabs, with the film still strained.", "shortest_distance_across_A": "The shortest distance between an atom of the substrate and one of the film.", "interface_dipole_eV": "How far joining raises the film's levels against the substrate's, from where a common vacuum level puts them.", "standard_errors": "Rough allowances for tied endings, a field in a slab, charge in r²SCAN's bands or a semimetal's gap on the k-mesh. They aren't statistical, and leave out the method's own error."}, "search": ["the learned potential PET-MAD, with D3's dispersion, relaxed 32 placings of 2 pairs of endings, and has a work of separation of 0.68 J/m² for this one", "ScN ends, before relaxing and in one cell of its face, in ScN, ScN at 2.3 Å", "GaSe ends, before relaxing and in one cell of its face, in Se, Ga at 1.2 Å"], "other_endings": ["in the same DFT with GaSe ending in another arrangement of the same planes, which ranks 0.00 J/m² behind: valence offset −1.24 eV, conduction offset −0.39 eV, dipole −0.05 eV and work of separation 0.44 J/m², with a bare ionisation energy of 5.41 eV for GaSe and Se–Sc nearest across (its joined cell's furthest atom, of Sc, moved 0.11 Å; less sure, for charge in r²SCAN's own bands)", "another pair of endings ties with the first, in this ranking or in the potential's alone, so its values could have come first"], "bonding": "shortest distance across 3.08 Å (Se–Sc, the film's atom first); contacts within 1.17 times their covalent radii and 0.7 Å of both atoms' shortest: Se–Sc 8.2 per nm² at 3.08–3.34 Å", "structure": {"cell_A": [[-6.369, 0.0, 0.0], [-3.184, -9.553, 0.0], [0.0, 0.0, 67.2]], "symbols": "Sc N Sc N Sc N Sc N Sc N Sc N Sc N Sc N Sc N Sc N Sc N Sc N Sc N Sc N Sc N Sc N Sc N Sc N Sc N Sc N Sc N Sc N Sc N Sc N Sc N Sc N Sc N Sc N Sc N Sc N Sc N Sc N Sc N Sc N Sc N Sc N Sc N Sc N Sc N Sc N Sc N Sc N Sc N Sc N Sc N Sc N Sc N Sc N Sc N Sc N Sc N Sc N Sc N Sc N Sc N Sc N Sc N Sc N Sc N Sc N Se Ga Ga Se Se Ga Ga Se Se Ga Ga Se Se Ga Ga Se Se Ga Ga Se Se Ga Ga Se Se Ga Ga Se Se Ga Ga Se Se Ga Ga Se Se Ga Ga Se Se Ga Ga Se Se Ga Ga Se Se Ga Ga Se Se Ga Ga Se Se Ga Ga Se Se Ga Ga Se Se Ga Ga Se Se Ga Ga Se Se Ga Ga Se Se Ga Ga Se", "substrate_atoms": 120, "positions_from_the_learned_potential_A": [[-4.78, -4.78, 7.62], [-6.37, -6.37, 7.59], [-6.37, -6.37, 9.79], [-4.78, -4.78, 9.78], [-4.78, -4.78, 12.01], [-6.37, -6.37, 12.01], [-6.37, -6.37, 14.26], [-4.78, -4.78, 14.26], [-4.78, -4.78, 16.51], [-6.37, -6.37, 16.51], [-6.37, -6.37, 18.77], [-4.78, -4.78, 18.77], [-4.78, -4.78, 21.02], [-6.37, -6.37, 21.02], [-6.37, -6.37, 23.24], [-4.78, -4.78, 23.22], [-4.77, -4.78, 25.47], [-6.37, -6.37, 25.47], [-6.37, -6.37, 27.62], [-4.77, -4.77, 27.63], [-4.78, -1.59, 7.62], [-6.37, -3.19, 7.59], [-6.37, -3.18, 9.79], [-4.78, -1.59, 9.78], [-4.78, -1.59, 12.01], [-6.37, -3.18, 12.01], [-6.37, -3.18, 14.26], [-4.78, -1.59, 14.26], [-4.78, -1.59, 16.51], [-6.37, -3.18, 16.51], [-6.37, -3.18, 18.77], [-4.78, -1.59, 18.77], [-4.78, -1.59, 21.02], [-6.37, -3.18, 21.02], [-6.37, -3.19, 23.24], [-4.78, -1.59, 23.22], [-4.78, -1.59, 25.47], [-6.37, -3.19, 25.48], [-6.37, -3.2, 27.64], [-4.78, -1.59, 27.63], [-7.96, -4.78, 7.62], [-3.18, -6.37, 7.59], [-3.18, -6.37, 9.79], [-1.59, -4.78, 9.78], [-7.96, -4.78, 12.01], [-3.18, -6.37, 12.01], [-3.18, -6.37, 14.26], [-1.59, -4.78, 14.26], [-1.59, -4.78, 16.51], [-3.18, -6.37, 16.51], [-3.18, -6.37, 18.77], [-7.96, -4.78, 18.77], [-7.96, -4.78, 21.02], [-3.18, -6.37, 21.02], [-3.18, -6.37, 23.24], [-7.96, -4.78, 23.22], [-1.6, -4.78, 25.47], [-3.18, -6.37, 25.47], [-3.19, -6.37, 27.67], [-1.6, -4.77, 27.62], [-1.59, -1.59, 7.62], [-3.18, -3.19, 7.59], [-3.18, -3.18, 9.79], [-1.59, -1.59, 9.78], [-1.59, -1.59, 12.01], [-3.18, -3.18, 12.01], [-3.18, -3.18, 14.26], [-1.59, -1.59, 14.26], [-1.59, -1.59, 16.51], [-3.18, -3.18, 16.51], [-3.18, -3.18, 18.77], [-1.59, -1.59, 18.77], [-1.59, -1.59, 21.02], [-3.18, -3.18, 21.02], [-3.19, -3.18, 23.24], [-1.59, -1.59, 23.22], [-1.59, -1.59, 25.47], [-3.18, -3.18, 25.47], [-3.18, -3.18, 27.67], [-1.59, -1.59, 27.63], [-4.78, -7.96, 7.62], [-3.18, -0.0, 7.59], [-6.37, -9.55, 9.79], [-4.78, -7.96, 9.78], [-4.78, -7.96, 12.01], [-3.18, 0.0, 12.01], [-6.37, -9.55, 14.26], [-4.78, -7.96, 14.26], [-4.78, -7.96, 16.51], [-6.37, -9.55, 16.51], [-3.18, 0.0, 18.77], [-4.78, -7.96, 18.77], [-4.78, -7.96, 21.02], [-3.18, 0.0, 21.02], [-6.37, -9.55, 23.24], [-4.78, -7.96, 23.22], [-4.77, -7.96, 25.47], [-6.37, -9.55, 25.48], [-6.37, -9.54, 27.64], [-4.77, -7.96, 27.62], [-7.96, -7.96, 7.62], [-6.37, -0.0, 7.59], [-9.55, -9.55, 9.79], [-7.96, -7.96, 9.78], [-7.96, -7.96, 12.01], [0.0, 0.0, 12.01], [-3.18, -9.55, 14.26], [-7.96, -7.96, 14.26], [-7.96, -7.96, 16.51], [-3.18, -9.55, 16.51], [-9.55, -9.55, 18.77], [-7.96, -7.96, 18.77], [-7.96, -7.96, 21.02], [-9.55, -9.55, 21.02], [-6.37, -0.0, 23.24], [-7.96, -7.96, 23.22], [-7.97, -7.96, 25.47], [-6.37, -0.0, 25.47], [-6.37, -0.01, 27.67], [-7.97, -7.96, 27.62], [-4.21, -4.44, 59.61], [-3.18, -2.53, 58.44], [-3.17, -2.53, 56.01], [-4.21, -4.44, 54.84], [-3.16, -2.52, 51.56], [-5.31, -2.53, 50.4], [-5.3, -2.52, 47.97], [-3.16, -2.52, 46.81], [-4.21, -4.44, 43.52], [-3.17, -2.53, 42.36], [-3.17, -2.53, 39.93], [-4.21, -4.44, 38.77], [-3.16, -2.52, 35.48], [-5.31, -2.52, 34.33], [-5.3, -2.53, 31.89], [-3.16, -2.55, 30.72], [-7.4, -6.35, 59.61], [-6.36, -4.44, 58.44], [-6.35, -4.44, 56.01], [-7.39, -6.35, 54.84], [-6.34, -4.44, 51.56], [-2.12, -4.44, 50.4], [-2.12, -4.43, 47.97], [-6.34, -4.43, 46.81], [-7.4, -6.35, 43.52], [-6.36, -4.44, 42.36], [-6.35, -4.44, 39.93], [-7.39, -6.35, 38.77], [-6.34, -4.44, 35.48], [-2.12, -4.44, 34.33], [-2.12, -4.44, 31.9], [-6.35, -4.42, 30.73], [-4.21, -0.61, 59.61], [-6.36, -8.26, 58.44], [-6.35, -8.26, 56.01], [-4.21, -0.61, 54.84], [-6.34, -8.26, 51.56], [-8.49, -8.26, 50.4], [-8.49, -8.26, 47.97], [-6.34, -8.26, 46.81], [-4.21, -0.62, 43.52], [-6.36, -8.26, 42.36], [-6.35, -8.26, 39.93], [-4.21, -0.61, 38.77], [-6.34, -8.26, 35.48], [-8.49, -8.25, 34.33], [-8.49, -8.26, 31.9], [-6.35, -8.28, 30.72], [-4.21, -8.26, 59.61], [-3.18, -6.35, 58.44], [-3.17, -6.35, 56.01], [-4.21, -8.26, 54.84], [-3.16, -6.35, 51.56], [-5.31, -6.35, 50.4], [-5.3, -6.34, 47.97], [-3.16, -6.34, 46.81], [-4.21, -8.26, 43.52], [-3.17, -6.35, 42.36], [-3.17, -6.35, 39.93], [-4.21, -8.26, 38.77], [-3.16, -6.35, 35.48], [-5.31, -6.35, 34.33], [-5.3, -6.35, 31.88], [-3.15, -6.35, 30.71], [-1.03, -2.52, 59.61], [-6.36, -0.62, 58.44], [-6.35, -0.62, 56.01], [-1.02, -2.53, 54.84], [-6.34, -0.61, 51.56], [-2.12, -0.62, 50.4], [-2.12, -0.61, 47.97], [-6.34, -0.61, 46.81], [-1.03, -2.53, 43.52], [-6.36, -0.62, 42.36], [-6.35, -0.61, 39.93], [-1.02, -2.53, 38.77], [-6.34, -0.61, 35.48], [-2.12, -0.62, 34.33], [-2.12, -0.62, 31.89], [-6.34, -0.59, 30.72]], "relaxed_positions_A": [[-4.78, -4.78, 7.62], [-6.37, -6.37, 7.59], [-6.37, -6.37, 9.79], [-4.78, -4.78, 9.78], [-4.78, -4.78, 12.01], [-6.37, -6.37, 12.01], [-6.37, -6.37, 14.26], [-4.78, -4.78, 14.26], [-4.78, -4.78, 16.51], [-6.37, -6.37, 16.51], [-6.37, -6.37, 18.77], [-4.78, -4.78, 18.77], [-4.78, -4.78, 21.02], [-6.37, -6.37, 21.02], [-6.37, -6.37, 23.25], [-4.78, -4.78, 23.25], [-4.77, -4.78, 25.5], [-6.37, -6.37, 25.51], [-6.37, -6.37, 27.67], [-4.77, -4.78, 27.68], [-4.78, -1.59, 7.62], [-6.37, -3.19, 7.59], [-6.37, -3.18, 9.79], [-4.78, -1.59, 9.78], [-4.78, -1.59, 12.01], [-6.37, -3.18, 12.01], [-6.37, -3.18, 14.26], [-4.78, -1.59, 14.26], [-4.78, -1.59, 16.51], [-6.37, -3.18, 16.51], [-6.37, -3.18, 18.77], [-4.78, -1.59, 18.77], [-4.78, -1.59, 21.02], [-6.37, -3.18, 21.02], [-6.37, -3.19, 23.26], [-4.78, -1.59, 23.25], [-4.78, -1.59, 25.5], [-6.37, -3.19, 25.51], [-6.37, -3.19, 27.68], [-4.78, -1.59, 27.68], [-7.96, -4.78, 7.62], [-3.18, -6.37, 7.59], [-3.18, -6.37, 9.79], [-1.59, -4.78, 9.78], [-7.96, -4.78, 12.01], [-3.18, -6.37, 12.01], [-3.18, -6.37, 14.26], [-1.59, -4.78, 14.26], [-1.59, -4.78, 16.51], [-3.18, -6.37, 16.51], [-3.18, -6.37, 18.77], [-7.96, -4.78, 18.77], [-7.96, -4.78, 21.02], [-3.18, -6.37, 21.02], [-3.18, -6.37, 23.26], [-7.96, -4.78, 23.25], [-1.6, -4.78, 25.5], [-3.18, -6.37, 25.5], [-3.18, -6.37, 27.7], [-1.59, -4.78, 27.68], [-1.59, -1.59, 7.62], [-3.18, -3.19, 7.59], [-3.18, -3.18, 9.79], [-1.59, -1.59, 9.78], [-1.59, -1.59, 12.01], [-3.18, -3.18, 12.01], [-3.18, -3.18, 14.26], [-1.59, -1.59, 14.26], [-1.59, -1.59, 16.51], [-3.18, -3.18, 16.51], [-3.18, -3.18, 18.77], [-1.59, -1.59, 18.77], [-1.59, -1.59, 21.02], [-3.18, -3.18, 21.02], [-3.18, -3.18, 23.26], [-1.59, -1.59, 23.25], [-1.59, -1.59, 25.5], [-3.18, -3.18, 25.5], [-3.18, -3.18, 27.69], [-1.59, -1.59, 27.68], [-4.78, -7.96, 7.62], [-3.18, -0.0, 7.59], [-6.37, -9.55, 9.79], [-4.78, -7.96, 9.78], [-4.78, -7.96, 12.01], [-3.18, 0.0, 12.01], [-6.37, -9.55, 14.26], [-4.78, -7.96, 14.26], [-4.78, -7.96, 16.51], [-6.37, -9.55, 16.51], [-3.18, 0.0, 18.77], [-4.78, -7.96, 18.77], [-4.78, -7.96, 21.02], [-3.18, 0.0, 21.02], [-6.37, -9.55, 23.26], [-4.78, -7.96, 23.25], [-4.77, -7.96, 25.5], [-6.37, -9.55, 25.51], [-6.37, -9.54, 27.68], [-4.77, -7.96, 27.68], [-7.96, -7.96, 7.62], [-6.37, -0.0, 7.59], [-9.55, -9.55, 9.79], [-7.96, -7.96, 9.78], [-7.96, -7.96, 12.01], [0.0, 0.0, 12.01], [-3.18, -9.55, 14.26], [-7.96, -7.96, 14.26], [-7.96, -7.96, 16.51], [-3.18, -9.55, 16.51], [-9.55, -9.55, 18.77], [-7.96, -7.96, 18.77], [-7.96, -7.96, 21.02], [-9.55, -9.55, 21.02], [-6.37, -0.0, 23.26], [-7.96, -7.96, 23.25], [-7.97, -7.96, 25.5], [-6.37, -0.0, 25.5], [-6.37, -0.01, 27.69], [-7.96, -7.96, 27.68], [-4.22, -4.44, 59.65], [-3.19, -2.53, 58.48], [-3.18, -2.53, 56.04], [-4.22, -4.44, 54.88], [-3.17, -2.53, 51.6], [-5.31, -2.53, 50.44], [-5.31, -2.53, 48.0], [-3.16, -2.53, 46.84], [-4.22, -4.44, 43.56], [-3.18, -2.53, 42.4], [-3.18, -2.53, 39.97], [-4.22, -4.44, 38.8], [-3.17, -2.53, 35.52], [-5.32, -2.52, 34.36], [-5.3, -2.53, 31.93], [-3.15, -2.54, 30.77], [-7.41, -6.35, 59.65], [-6.37, -4.44, 58.48], [-6.36, -4.44, 56.04], [-7.4, -6.35, 54.88], [-6.35, -4.44, 51.6], [-2.13, -4.44, 50.44], [-2.13, -4.44, 48.0], [-6.35, -4.44, 46.84], [-7.4, -6.35, 43.56], [-6.37, -4.44, 42.4], [-6.36, -4.44, 39.97], [-7.4, -6.35, 38.8], [-6.35, -4.44, 35.52], [-2.13, -4.44, 34.37], [-2.12, -4.43, 31.94], [-6.35, -4.43, 30.77], [-4.22, -0.62, 59.65], [-6.37, -8.26, 58.48], [-6.36, -8.26, 56.04], [-4.22, -0.62, 54.88], [-6.35, -8.26, 51.6], [-8.5, -8.26, 50.44], [-8.5, -8.26, 48.0], [-6.35, -8.26, 46.84], [-4.22, -0.62, 43.56], [-6.37, -8.26, 42.4], [-6.36, -8.26, 39.97], [-4.22, -0.62, 38.8], [-6.35, -8.26, 35.52], [-8.5, -8.26, 34.37], [-8.49, -8.26, 31.94], [-6.35, -8.27, 30.77], [-4.22, -8.26, 59.65], [-3.19, -6.35, 58.48], [-3.18, -6.35, 56.04], [-4.22, -8.26, 54.88], [-3.17, -6.35, 51.6], [-5.31, -6.35, 50.44], [-5.31, -6.35, 48.0], [-3.16, -6.35, 46.84], [-4.22, -8.26, 43.56], [-3.18, -6.35, 42.4], [-3.18, -6.35, 39.97], [-4.22, -8.26, 38.8], [-3.17, -6.35, 35.52], [-5.32, -6.35, 34.36], [-5.3, -6.35, 31.92], [-3.15, -6.35, 30.77], [-1.04, -2.53, 59.65], [-6.37, -0.62, 58.48], [-6.36, -0.62, 56.04], [-1.03, -2.53, 54.88], [-6.35, -0.62, 51.6], [-2.13, -0.62, 50.44], [-2.13, -0.62, 48.0], [-6.35, -0.61, 46.84], [-1.03, -2.53, 43.56], [-6.37, -0.62, 42.4], [-6.36, -0.62, 39.97], [-1.03, -2.53, 38.8], [-6.35, -0.62, 35.52], [-2.13, -0.62, 34.36], [-2.11, -0.61, 31.93], [-6.34, -0.6, 30.77]], "largest_force_eV_per_A": 0.013}, "notes_on_the_results": {"warnings": ["In r²SCAN's narrower gaps the two crystals' bands overlap, so charge that passes between them may make the offsets too small."]}, "run_times": ["structure search with the learned potential PET-MAD and D3 (200 atoms): 160 s on 16 vCPUs (Intel Xeon).", "r²SCAN+rVV10 potentials and edges of a bulk crystal in our DFT code, 2 runs (2 to 8 atoms): 3 to 5 s each on 16 vCPUs (AMD EPYC).", "HSE06 band edges of a bulk crystal in our DFT code, 2 runs (2 to 8 atoms): 4 to 9 s each on 16 vCPUs (AMD EPYC).", "r²SCAN+rVV10 relaxation of a slab in our DFT code, 5 runs (80 to 200 atoms): 62 to 3,878 s each on 16 vCPUs (Intel Xeon).", "r²SCAN+rVV10 single point of a slab in our DFT code, 5 runs (80 to 200 atoms): 82 to 1,009 s each on 16 vCPUs (Intel Xeon)."]}